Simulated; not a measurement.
{"material": "P6₃/mmc BaNiO₃(11-20) on Pmc2₁ ScAlN₂(010) [wurtzite (10-10)]", "family": "junctions of semiconductors and insulators", "design": {"substrate": "ScAlN2", "film": "BaNiO3", "fit": 1}, "method": "One abrupt interface between two stoichiometric slabs in vacuum, at 0 K, with the film strained to the substrate. Indices are on the axes of each space group's standard setting. Each crystal was relaxed beforehand in r²SCAN+rVV10 in VASP. The learned potential PET-MAD ranked its faces and endings, and with D3 chose the arrangement, and but for magnetic metals and some other magnets set the film's thinning and inner displacements and each slab's far face, which DFT holds as they are. r²SCAN+rVV10 in our DFT code (PAW, 480 eV, dipole correction) relaxed up to 6 Å on each side of the interface, and the same atoms of each slab alone, for up to three pairs of endings. The values are those of the pair with the highest work of separation less the cost of its two cuts, which is the potential's less what the bare slabs gain in DFT. Band edges are those of the unstrained bulk crystals in HSE06, plus any spin–orbit shift from r²SCAN in VASP, lined up by the atoms' potentials in each slab's middle, and followed to the interface along any field there.", "check_against_measurements": {"summary": "The valence offsets were compared with published measurements on 103 pairs, whatever face was measured, and the conduction offsets on 40, many of them derived from measured gaps. They were 0.91 and 0.93 eV off (root mean square). Half of the valence offsets were within 0.38 eV, but 19 missed by over 1 eV, and the worst by 3.9 eV. Sorted afterwards, those with a face that is said to be made neutral by a partly filled plane, or with a warning of a field, did no better than predicting no change, and those with a gap of over 6 eV were about 1.2 eV off. The work and the dipole are unchecked. About a fifth of the library was added after this comparison: most of its magnets, ordered alloys and semimetals, every crystal of over 24 atoms, and those with Pr, Nd or a noble gas.", "properties": {"valence offset": {"bar": "missed, with a mean error in a change of 0.92 eV, against a bar of 0.35 and 1.76 for predicting no change", "least_change_taken_as_resolved": "0.95 eV"}, "conduction offset": {"bar": "missed, with a mean error in a change of 0.70 eV, against a bar of 0.35 and 1.42 for predicting no change", "least_change_taken_as_resolved": "0.95 eV"}}}, "warnings": ["Under this face, ScAlN₂'s ordered cell has planes with unlike shares of Sc and Al, where a random alloy's are alike. So its bare levels and the values belong to this ordering and ending, and needn't be the alloy's.", "ScAlN₂ is a small ordered cell, which stands for a crystal whose mixed atoms are usually disordered. Its gap and band edges may differ from a random one's by a few tenths of an eV.", "Nothing tests how far the two crystals would react in time, or whether this interface could be grown. Other faces, endings or oxygen contents can give very different values."], "caution": "Some of these results are doubtful; see the notes after them.", "substrate": {"formula": "ScAlN2", "space_group": "Pmc2_1", "lattice_lengths_A": [3.322, 5.916, 4.934], "face": "(010)", "cells_in_the_ending": 1, "outer_planes_before_relaxing": "ScN, AlN at 1.0 Å, AlN at 2.8 Å", "on_the_relaxed_bare_face": "each element's outermost atom lies at a depth of 0.0 Å for Sc, 0.0 Å for N and 0.9 Å for Al", "hse06_gap_eV": 4.21, "r2scan_rvv10_gap_without_spin_orbit_coupling_eV": 3.37, "spin_orbit_coupling_included": false, "bare_ionisation_energy_eV": 4.51, "bare_electron_affinity_eV": 0.3}, "film": {"formula": "BaNiO3", "space_group": "P6_3/mmc", "lattice_lengths_A": [5.616, 5.616, 4.764], "face": "(11-20)", "cells_in_the_ending": 1, "outer_planes_before_relaxing": "O₂, Ba₂Ni₂O₂ at 1.2 Å, O₂ at 2.5 Å, O₂ at 2.8 Å", "on_the_relaxed_bare_face": "each element's outermost atom lies at a depth of 0.0 Å for O, 1.2 Å for Ni and 1.2 Å for Ba", "note": "The lattice lengths are the unstrained crystal's, and the bare levels the strained film's.", "hse06_gap_eV": 3.2, "r2scan_rvv10_gap_without_spin_orbit_coupling_eV": 1.62, "spin_orbit_coupling_included": true, "bare_ionisation_energy_eV": 7.04, "bare_electron_affinity_eV": 3.84}, "fit": "1 cell of BaNiO₃(11-20) on 3 of ScAlN₂(010), with [0001] along [001], in 49.2 Å² and 176 atoms; the film is strained by +3.6% and +2.5% in the plane and −1.2% along its normal", "values": {"valence_offset_eV": -1.0, "conduction_offset_eV": -2.02, "work_of_separation_J_per_m2": 1.44, "shortest_distance_across_A": 1.49, "interface_dipole_eV": 1.52, "alignment": "staggered (type II), with the lower conduction edge in BaNiO₃ and the higher valence edge in ScAlN₂"}, "standard_errors": {}, "definitions": {"valence_offset_eV": "The film's valence edge less the substrate's.", "conduction_offset_eV": "The film's conduction edge less the substrate's.", "work_of_separation_J_per_m2": "The energy to part the interface into two relaxed slabs, with the film still strained.", "shortest_distance_across_A": "The shortest distance between an atom of the substrate and one of the film.", "interface_dipole_eV": "How far joining raises the film's levels against the substrate's, from where a common vacuum level puts them."}, "search": ["the learned potential PET-MAD, with D3's dispersion, relaxed 32 placings, and has a work of separation of 1.66 J/m² for this one", "ScAlN₂ ends, before relaxing and in one cell of its face, in ScN, AlN at 1.0 Å, AlN at 2.8 Å", "BaNiO₃ ends, before relaxing and in one cell of its face, in O₂, Ba₂Ni₂O₂ at 1.2 Å, O₂ at 2.5 Å, O₂ at 2.8 Å", "ScAlN₂'s indices are on its ordered cell's axes, and its (010) is the (10-10) face of its parent wurtzite"], "other_endings": [], "bonding": "shortest distance across 1.49 Å (O–N, the film's atom first); contacts within 1.17 times their covalent radii and 0.7 Å of both atoms' shortest: O–N 2.0 per nm² at 1.49 Å, O–Sc 6.1 per nm² at 2.13–2.33 Å, Ni–Sc 2.0 per nm² at 2.79 Å, Ba–N 4.1 per nm² at 3.05–3.30 Å, Ba–Sc 2.0 per nm² at 3.70 Å", "structure": {"cell_A": [[0.0, 4.934, 0.0], [-9.965, 0.0, 0.0], [0.0, 0.0, 60.48]], "symbols": "Sc N Al N N Al N Sc Sc N Al N N Al N Sc Sc N Al N N Al N Sc Sc N Al N N Al N Sc Sc N Al N N Al N Sc Sc N Al N N Al N Sc Sc N Al N N Al N Sc Sc N Al N N Al N Sc Sc N Al N N Al N Sc Sc N Al N N Al N Sc Sc N Al N N Al N Sc Sc N Al N N Al N Sc O O Ba Ba Ni Ni O O O O O O Ba Ba Ni Ni O O O O O O Ba Ba Ni Ni O O O O O O Ba Ba Ni Ni O O O O O O Ba Ba Ni Ni O O O O O O Ba Ba Ni Ni O O O O O O Ba Ba Ni Ni O O O O O O Ba Ba Ni Ni O O O O", "substrate_atoms": 96, "positions_from_the_learned_potential_A": [[-6.65, 4.9, 7.87], [-6.65, 2.86, 7.9], [-4.99, 2.43, 8.73], [-4.99, 0.51, 8.88], [-4.99, 2.97, 10.55], [-4.99, 4.84, 10.67], [-6.65, 0.31, 11.57], [-6.65, 2.47, 11.62], [-6.64, 0.0, 13.69], [-6.64, 2.77, 13.74], [-4.98, 2.38, 14.67], [-4.98, 0.5, 14.78], [-4.98, 2.96, 16.44], [-4.98, 4.84, 16.56], [-6.64, 0.31, 17.48], [-6.64, 2.47, 17.53], [-6.64, 0.0, 19.61], [-6.64, 2.77, 19.65], [-4.98, 2.38, 20.58], [-4.98, 0.5, 20.7], [-4.98, 2.96, 22.35], [-4.98, 4.84, 22.47], [-6.64, 0.31, 23.4], [-6.64, 2.47, 23.45], [-6.66, 4.93, 25.5], [-6.67, 2.77, 25.54], [-5.01, 2.38, 26.45], [-5.0, 0.51, 26.53], [-5.06, 2.98, 28.2], [-4.91, 4.87, 28.3], [-6.63, 0.39, 29.16], [-6.56, 2.55, 29.58], [-3.33, 4.9, 7.87], [-3.33, 2.86, 7.9], [-1.67, 2.43, 8.73], [-1.67, 0.51, 8.88], [-1.67, 2.97, 10.55], [-1.67, 4.84, 10.67], [-3.33, 0.31, 11.57], [-3.33, 2.47, 11.62], [-3.32, 0.0, 13.69], [-3.32, 2.77, 13.74], [-1.66, 2.38, 14.67], [-1.66, 0.5, 14.78], [-1.66, 2.96, 16.44], [-1.66, 4.84, 16.56], [-3.32, 0.31, 17.48], [-3.32, 2.47, 17.53], [-3.32, 0.0, 19.61], [-3.32, 2.77, 19.65], [-1.66, 2.38, 20.58], [-1.66, 0.5, 20.7], [-1.66, 2.96, 22.35], [-1.66, 4.84, 22.47], [-3.32, 0.31, 23.4], [-3.32, 2.47, 23.45], [-3.3, 0.01, 25.51], [-3.32, 2.77, 25.56], [-1.67, 2.37, 26.49], [-1.63, 0.49, 26.59], [-1.68, 2.95, 28.28], [-1.67, 4.85, 28.4], [-3.31, 0.38, 29.16], [-3.47, 2.44, 29.29], [-0.01, 4.9, 7.87], [-0.01, 2.86, 7.9], [-8.31, 2.43, 8.73], [-8.31, 0.51, 8.88], [-8.31, 2.97, 10.55], [-8.31, 4.84, 10.67], [-0.0, 0.31, 11.57], [-0.0, 2.47, 11.62], [0.0, 0.0, 13.69], [0.0, 2.77, 13.74], [-8.3, 2.38, 14.67], [-8.3, 0.5, 14.78], [-8.3, 2.96, 16.44], [-8.3, 4.84, 16.56], [0.0, 0.31, 17.48], [0.0, 2.47, 17.53], [0.0, 0.0, 19.61], [0.0, 2.77, 19.65], [-8.3, 2.38, 20.58], [-8.3, 0.5, 20.7], [-8.3, 2.96, 22.35], [-8.3, 4.84, 22.47], [0.0, 0.31, 23.4], [0.0, 2.47, 23.45], [-9.95, 0.0, 25.51], [-9.95, 2.77, 25.58], [-8.28, 2.38, 26.52], [-8.31, 0.5, 26.63], [-8.25, 2.95, 28.33], [-8.36, 4.84, 28.38], [-0.0, 0.3, 29.37], [-0.0, 2.39, 29.2], [-1.46, 4.3, 52.61], [-0.04, 1.84, 52.61], [-3.75, 4.31, 51.39], [-7.72, 1.83, 51.39], [-0.75, 0.6, 51.45], [-0.75, 3.07, 51.45], [-2.2, 1.83, 51.41], [-9.27, 4.3, 51.41], [-0.01, 1.83, 50.17], [-1.49, 4.3, 50.17], [-6.44, 4.32, 50.09], [-5.02, 1.85, 50.09], [-9.1, 4.3, 48.67], [-2.37, 1.83, 48.68], [-5.73, 0.62, 48.83], [-5.73, 3.09, 48.83], [-7.17, 1.85, 48.8], [-4.29, 4.32, 48.8], [-5.02, 1.85, 47.59], [-6.44, 4.32, 47.59], [-1.47, 4.31, 47.16], [-0.03, 1.85, 47.16], [-4.07, 4.31, 45.93], [-7.39, 1.84, 45.93], [-0.75, 0.61, 45.93], [-0.75, 3.08, 45.93], [-2.18, 1.83, 45.93], [-9.29, 4.32, 45.93], [-0.03, 1.85, 44.69], [-1.47, 4.3, 44.69], [-6.45, 4.31, 44.39], [-5.01, 1.85, 44.39], [-9.06, 4.31, 43.15], [-2.41, 1.84, 43.15], [-5.73, 0.61, 43.15], [-5.73, 3.08, 43.15], [-7.16, 1.83, 43.15], [-4.3, 4.32, 43.15], [-5.01, 1.85, 41.92], [-6.45, 4.3, 41.92], [-1.47, 4.31, 41.62], [-0.03, 1.85, 41.62], [-4.07, 4.31, 40.38], [-7.39, 1.84, 40.38], [-0.75, 0.61, 40.38], [-0.75, 3.08, 40.38], [-2.18, 1.83, 40.38], [-9.29, 4.32, 40.38], [-0.03, 1.85, 39.15], [-1.47, 4.3, 39.14], [-6.45, 4.31, 38.84], [-5.01, 1.85, 38.84], [-9.06, 4.31, 37.61], [-2.41, 1.84, 37.61], [-5.73, 0.61, 37.61], [-5.73, 3.08, 37.61], [-7.16, 1.83, 37.61], [-4.3, 4.32, 37.61], [-5.01, 1.85, 36.37], [-6.45, 4.3, 36.37], [-1.44, 4.01, 35.97], [-0.01, 1.56, 35.97], [-4.11, 4.19, 34.91], [-7.35, 1.81, 34.87], [-0.73, 0.32, 34.76], [-0.73, 2.79, 34.74], [-2.17, 1.54, 34.81], [-9.26, 4.02, 34.75], [-0.02, 1.56, 33.46], [-1.46, 4.03, 33.47], [-6.53, 4.45, 33.15], [-5.02, 1.71, 33.4], [-8.9, 4.46, 32.15], [-2.56, 1.32, 32.28], [-5.72, 0.72, 31.97], [-5.64, 3.18, 32.17], [-7.14, 2.04, 31.76], [-4.33, 4.42, 32.13], [-4.84, 2.06, 30.89], [-6.6, 4.61, 30.46]], "relaxed_positions_A": [[-6.65, 4.9, 7.87], [-6.65, 2.86, 7.9], [-4.99, 2.43, 8.73], [-4.99, 0.51, 8.88], [-4.99, 2.97, 10.55], [-4.99, 4.84, 10.67], [-6.65, 0.31, 11.57], [-6.65, 2.47, 11.62], [-6.64, 0.0, 13.69], [-6.64, 2.77, 13.74], [-4.98, 2.38, 14.67], [-4.98, 0.5, 14.78], [-4.98, 2.96, 16.44], [-4.98, 4.84, 16.56], [-6.64, 0.31, 17.48], [-6.64, 2.47, 17.53], [-6.64, 0.0, 19.61], [-6.64, 2.77, 19.65], [-4.98, 2.38, 20.58], [-4.98, 0.5, 20.7], [-4.98, 2.96, 22.35], [-4.98, 4.84, 22.47], [-6.64, 0.31, 23.4], [-6.64, 2.47, 23.45], [-6.67, 4.93, 25.51], [-6.68, 2.78, 25.55], [-5.02, 2.38, 26.45], [-5.0, 0.51, 26.54], [-5.07, 2.98, 28.2], [-4.93, 4.86, 28.3], [-6.65, 0.38, 29.14], [-6.58, 2.53, 29.58], [-3.33, 4.9, 7.87], [-3.33, 2.86, 7.9], [-1.67, 2.43, 8.73], [-1.67, 0.51, 8.88], [-1.67, 2.97, 10.55], [-1.67, 4.84, 10.67], [-3.33, 0.31, 11.57], [-3.33, 2.47, 11.62], [-3.32, 0.0, 13.69], [-3.32, 2.77, 13.74], [-1.66, 2.38, 14.67], [-1.66, 0.5, 14.78], [-1.66, 2.96, 16.44], [-1.66, 4.84, 16.56], [-3.32, 0.31, 17.48], [-3.32, 2.47, 17.53], [-3.32, 0.0, 19.61], [-3.32, 2.77, 19.65], [-1.66, 2.38, 20.58], [-1.66, 0.5, 20.7], [-1.66, 2.96, 22.35], [-1.66, 4.84, 22.47], [-3.32, 0.31, 23.4], [-3.32, 2.47, 23.45], [-3.31, 0.01, 25.51], [-3.32, 2.78, 25.57], [-1.67, 2.37, 26.5], [-1.64, 0.49, 26.6], [-1.66, 2.95, 28.3], [-1.68, 4.85, 28.41], [-3.32, 0.38, 29.15], [-3.49, 2.44, 29.29], [-0.01, 4.9, 7.87], [-0.01, 2.86, 7.9], [-8.31, 2.43, 8.73], [-8.31, 0.51, 8.88], [-8.31, 2.97, 10.55], [-8.31, 4.84, 10.67], [-0.0, 0.31, 11.57], [-0.0, 2.47, 11.62], [0.0, 0.0, 13.69], [0.0, 2.77, 13.74], [-8.3, 2.38, 14.67], [-8.3, 0.5, 14.78], [-8.3, 2.96, 16.44], [-8.3, 4.84, 16.56], [0.0, 0.31, 17.48], [0.0, 2.47, 17.53], [0.0, 0.0, 19.61], [0.0, 2.77, 19.65], [-8.3, 2.38, 20.58], [-8.3, 0.5, 20.7], [-8.3, 2.96, 22.35], [-8.3, 4.84, 22.47], [0.0, 0.31, 23.4], [0.0, 2.47, 23.45], [-9.96, 0.0, 25.51], [-9.96, 2.78, 25.58], [-8.3, 2.38, 26.53], [-8.32, 0.5, 26.63], [-8.29, 2.95, 28.34], [-8.38, 4.84, 28.38], [-0.01, 0.31, 29.39], [-0.01, 2.42, 29.27], [-1.45, 4.3, 52.55], [-0.03, 1.84, 52.55], [-3.73, 4.31, 51.34], [-7.7, 1.83, 51.34], [-0.74, 0.6, 51.39], [-0.74, 3.07, 51.39], [-2.18, 1.83, 51.35], [-9.26, 4.3, 51.35], [0.0, 1.83, 50.11], [-1.48, 4.3, 50.11], [-6.43, 4.32, 50.03], [-5.01, 1.85, 50.03], [-9.09, 4.3, 48.62], [-2.36, 1.83, 48.62], [-5.72, 0.62, 48.78], [-5.72, 3.09, 48.78], [-7.16, 1.85, 48.75], [-4.28, 4.32, 48.75], [-5.01, 1.85, 47.54], [-6.43, 4.32, 47.54], [-1.46, 4.31, 47.11], [-0.02, 1.85, 47.11], [-4.06, 4.31, 45.87], [-7.38, 1.84, 45.87], [-0.74, 0.61, 45.87], [-0.74, 3.08, 45.87], [-2.17, 1.83, 45.87], [-9.27, 4.32, 45.87], [-0.02, 1.85, 44.64], [-1.46, 4.3, 44.64], [-6.44, 4.31, 44.34], [-5.0, 1.85, 44.33], [-9.04, 4.31, 43.1], [-2.4, 1.84, 43.1], [-5.72, 0.61, 43.1], [-5.72, 3.08, 43.1], [-7.15, 1.83, 43.1], [-4.29, 4.32, 43.1], [-5.0, 1.85, 41.86], [-6.44, 4.3, 41.86], [-1.46, 4.31, 41.56], [-0.02, 1.85, 41.56], [-4.06, 4.31, 40.32], [-7.38, 1.84, 40.33], [-0.74, 0.61, 40.33], [-0.74, 3.08, 40.32], [-2.17, 1.83, 40.32], [-9.27, 4.32, 40.33], [-0.02, 1.85, 39.09], [-1.46, 4.3, 39.09], [-6.44, 4.31, 38.79], [-5.0, 1.85, 38.79], [-9.04, 4.31, 37.55], [-2.4, 1.84, 37.55], [-5.72, 0.61, 37.55], [-5.72, 3.08, 37.55], [-7.15, 1.83, 37.55], [-4.29, 4.32, 37.55], [-5.0, 1.85, 36.32], [-6.44, 4.3, 36.32], [-1.43, 3.97, 35.96], [0.01, 1.52, 35.95], [-4.12, 4.16, 34.82], [-7.32, 1.82, 34.79], [-0.71, 0.29, 34.74], [-0.71, 2.76, 34.72], [-2.14, 1.51, 34.78], [-9.26, 3.98, 34.74], [-0.01, 1.53, 33.46], [-1.44, 3.99, 33.46], [-6.52, 4.46, 33.15], [-4.95, 1.7, 33.45], [-8.85, 4.5, 32.12], [-2.56, 1.28, 32.24], [-5.69, 0.73, 31.99], [-5.65, 3.17, 32.13], [-7.14, 2.04, 31.78], [-4.32, 4.41, 32.12], [-4.84, 2.05, 30.89], [-6.58, 4.6, 30.46]], "largest_force_eV_per_A": 0.034}, "notes_on_the_results": {"warnings": ["In the slab of BaNiO₃, the elements' potentials have shifted from the bulk's by amounts that differ by 0.39 eV, and their mean places its edges.", "Alone, the slab of BaNiO₃ has states deep in its gap, as a face that isn't fully reconstructed does. Its bare levels, the dipole and the work may therefore be far from a real surface's, and so may the line-up where the crystals hardly bond.", "The joined cell has next to no gap in r²SCAN, so the offsets depend on how the states there are filled."]}, "run_times": ["structure search with the learned potential PET-MAD and D3 (176 atoms): 369 s on 16 vCPUs (AMD EPYC).", "r²SCAN+rVV10 potentials and edges of a bulk crystal in our DFT code, 2 runs (8 to 10 atoms): 4 to 5 s each on 16 vCPUs (AMD EPYC).", "HSE06 band edges of a bulk crystal in our DFT code, 2 runs (8 to 10 atoms): 5 to 9 s each on 16 vCPUs (AMD EPYC).", "r²SCAN+rVV10 relaxation of a slab in our DFT code, 3 runs (80 to 176 atoms): 63 to 394 s each on 16 vCPUs (AMD EPYC).", "r²SCAN+rVV10 single point of a slab in our DFT code, 3 runs (80 to 176 atoms): 42 to 184 s each on 16 vCPUs (AMD EPYC, Intel Xeon)."]}